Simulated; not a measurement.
{"reaction": "Ir(EtCp) + H2O → IrH(EtCp)(OH)", "what": "Oxidative addition in the gas: the metal inserts into the O–H bond of H2O.", "abbreviations": {"EtCp": "ethylcyclopentadienyl, C7H9"}, "about": "One reaction of two uncharged molecules in the gas. The first is a precursor for atomic layer or chemical vapour deposition, a fragment of one or the product of its earlier exchanges, and the other a co-reactant, etchant, by-product or radical that it may meet. Such reactions run where doses overlap, and are only analogues of those on a surface. The reaction was listed by rule, so the same pair may react faster in another way, and its molecules may never have been made. Each is taken as a monomer, though some, such as BH3 and many of Al's, dimerise. Formulas show which atoms are joined, and no multiple bonds.", "method": {"program": "PySCF 2.15.1, in Gaussian basis sets with density fitting. Elements beyond Kr have scalar-relativistic core potentials, and lighter ones no relativity.", "search": "The learned potential OrbMol-v2 searched each molecule's shapes, conformers and spins. It sought the path from random guesses with the bonds half made, and by drawing the free molecules together, and followed each saddle down on both sides. Isomers of one complex are taken to interconvert freely.", "structures": "The lowest few forms of each molecule and the lowest path's saddles were relaxed in ωB97X-D3(BJ), in def2-TZVP with def2-SVP on C and H. So were that path's intermediates, and the reactants' complex and the deepest one where the potential binds them by over 34 kJ/mol, in one whole spin. That functional also gave the harmonic vibrations (by finite differences), the dipoles, the Mayer bond orders and the Hirshfeld charges, whose free atoms are spherical, spin-restricted Hartree–Fock ones.", "energies": "Single points on those structures in def2-TZVPD, with no counterpoise correction. ωB97M-V is the main method, and each molecule has the spin that is lowest in it. Open shells are unrestricted, and so is a singlet saddle, pair's complex or molecule with a partly filled d shell, where ωB97X-D3(BJ) finds that lower. Those states were tested for stability only in that functional, from which the others start. The d⁰ molecules of Cr, Ru and Os were tested too, unless a doubt says otherwise, but are taken as open shells only where all four functionals prefer that by 8 kJ/mol or more, since exact exchange favours it. Other singlet molecules are restricted and untested. r²SCAN has no exact exchange, and usually puts barriers too low. Spin–orbit coupling is left out, but for the levels of free O, OH and halogen atoms, which are from separate first-order PBE0 runs in our DFT code.", "CCSD(T)": "On restricted Hartree–Fock orbitals with a frozen core, in def2-TZVPP, plus MP2's change on going to def2-QZVPP. It isn't extrapolated to a complete basis. Transition metals' outer s and p shells, and the d shells of Ga to Br and In to I, are correlated in these valence bases with no counterpoise correction, which overbinds their saddles and complexes (by up to 26 kJ/mol, or 39%, in a few tests in MP2).", "thermal_terms": "Ideal gases at 1 bar, of rigid rotors with unscaled harmonic vibrations, each in one conformer. The entropy of modes under about 100 cm⁻¹ is damped by Grimme's formula. All the methods share these terms.", "rates": "Transition-state theory from the free reactants over each saddle, with Eckart's tunnelling. That is in series with their meeting, as hard spheres 5 Å across, and with the products' parting, by detailed balance with such a meeting (or for a single product, with its falling apart at kT/h). They're forward rates, in the limit of high pressure, with any complex in a steady state. An error of 10 kJ/mol changes one eightfold at 300 °C. The shared entropies' error can be tenfold too, and isn't in the spread."}, "known_errors": ["Against measurements on small molecules, ωB97M-V missed three of our five marks. Its reaction enthalpies are off by 7 kJ/mol on average (8%) in 27 cases with no transition metal, which passed, and by 20 (24%) in 14 with one, which missed. Its 16 rates of abstraction are off threefold on average, which passed. Its 12 other rates are off twentyfold, and their changes between like cases by 106%, which missed. The worst are its only two of transition metals: Ti(NMe2)4 with NH3 is ten million times too slow, for no known reason, and Fe(CO)4 with H2, which changes spin, 20,000 times too fast. Its 20 activation energies are off by 7 kJ/mol (42%), which missed. In that order CCSD(T), which lacks that Ti case, is off by 6%, 16%, elevenfold, eightfold and 21%. Four more cases have no calculated rate. Nearly all the rates are of silanes and germanes, and none is of Mo, W, Ru, Rh or Ir, nor of an exchange between centres, a silylation, an addition to an oxo or a transfer of O.", "In 47 random cases with a rate, most of them small, a separate search from other random starts gave one over ten times higher in 1 (2%), by 300,000 times, and over ten times lower in 2.", "DFT refines only the potential's lowest saddle for a stage, unless that fails. "], "molecules": {"Ir(EtCp)": {"spin": "triplet", "other_spins_over_it_kJ_mol": {"singlet": {"ωB97M-V": 31.9, "PW6B95-D3(BJ)": 19.2, "PBE0-D3(BJ)": 24.8, "r²SCAN-D4": 25.7}}, "charges_e": ["Ir +0.04"], "dipole_D": 0.47, "symmetry_number": 1}, "H2O": {"spin": "singlet", "reacting_bonds": ["O–H 0.96 Å, order 1.00"], "dipole_D": 2.05, "symmetry_number": 2}, "IrH(EtCp)(OH)": {"spin": "singlet", "reacting_bonds": ["Ir–O 1.92 Å, order 0.99", "Ir–H 1.61 Å, order 0.95"], "charges_e": ["Ir +0.15"], "dipole_D": 3.14, "symmetry_number": 1}}, "the_parted_bond_in_the_product": "O–H 2.44 Å, order 0.00", "reaction_enthalpy_at_298_K_kJ_mol": {"ωB97M-V": -270.6, "PW6B95-D3(BJ)": -271.5, "PBE0-D3(BJ)": -271.5, "r²SCAN-D4": -285.5, "CCSD(T)": -288.3, "range": "17.7 kJ/mol, 6% of their mean size", "signs": "agree"}, "of_which_zero_point_kJ_mol": 9.2, "reaction_entropy_at_298_K_J_mol_K": -175.9, "ωB97M-V_reaction_free_energy_at_1_bar_kJ_mol": {"100 °C": -204.7, "200 °C": -186.8, "300 °C": -168.9, "400 °C": -151.1}, "paths": [{"whole_spin": "singlet", "tries": 104, "path": "The lowest found. A lower one may exist.", "stages": [{"saddle_between": "the reactants' complex and the product, by descents on the potential, whose saddle is like this one", "imaginary_mode_cm-1": "1119i", "enthalpy_over_the_free_reactants_at_298_K_kJ_mol": {"ωB97M-V": -54.6, "PW6B95-D3(BJ)": -60.7, "PBE0-D3(BJ)": -62.5, "r²SCAN-D4": -75.9, "CCSD(T)": -76.3, "range": "21.7 kJ/mol, 33% of their mean size", "signs": "agree"}, "of_which_zero_point_kJ_mol": -1.4, "entropy_at_298_K_J_mol_K": -167.1, "parting": ["O–H 1.18 Å, order 0.50"], "forming": ["Ir–O 2.09 Å, order 0.47", "Ir–H 1.75 Å, order 0.52"], "charge_on_the_first_reactants_atoms_e": 0.01, "structure_Å": "Ir 0.00 0.00 0.00; C 0.59 1.55 3.26; H 0.56 2.36 4.01; H 0.97 0.65 3.76; H -0.45 1.35 2.94; C 1.45 1.94 2.06; H 1.03 2.84 1.57; H 2.46 2.22 2.41; C 1.60 0.86 1.03; C 2.10 -0.51 1.31; H 2.20 -0.95 2.30; C 2.27 -1.15 0.11; H 2.52 -2.20 -0.03; C 1.90 -0.21 -0.97; H 2.00 -0.43 -2.03; C 1.72 1.09 -0.40; H 1.67 2.04 -0.93; O -1.93 -0.16 0.78; H -1.91 -0.02 1.74; H -1.56 0.78 0.17"}]}, {"whole_spin": "triplet", "tries": 208, "path": "The lowest found. A lower one may exist.", "stages": [{"saddle_between": "the reactants' complex and the product, by descents on the potential, whose saddle is like this one", "imaginary_mode_cm-1": "1304i", "enthalpy_over_the_free_reactants_at_298_K_kJ_mol": {"ωB97M-V": -30.3, "PW6B95-D3(BJ)": -32.5, "PBE0-D3(BJ)": -39.9, "r²SCAN-D4": -59.5, "range": "29.2 kJ/mol, 72% of their mean size", "signs": "agree"}, "of_which_zero_point_kJ_mol": -2.0, "entropy_at_298_K_J_mol_K": -155.8, "parting": ["O–H 1.33 Å, order 0.38"], "forming": ["Ir–O 2.08 Å, order 0.58", "Ir–H 1.68 Å, order 0.60"], "charge_on_the_first_reactants_atoms_e": 0.04, "spin_on_them": 1.73, "structure_Å": "Ir 0.00 0.00 0.00; C 0.62 -3.50 -1.12; H -0.37 -3.12 -0.82; H 0.59 -4.60 -1.09; H 0.80 -3.20 -2.16; C 1.71 -2.97 -0.18; H 1.52 -3.33 0.85; H 2.69 -3.38 -0.48; C 1.80 -1.47 -0.15; C 1.91 -0.66 1.02; H 1.95 -1.04 2.05; C 1.96 0.72 0.64; H 2.09 1.57 1.30; C 1.86 0.76 -0.80; H 1.92 1.66 -1.41; C 1.79 -0.60 -1.27; H 1.71 -0.89 -2.32; O -1.90 -0.78 -0.30; H -2.53 -0.10 -0.04; H -1.15 -0.14 -1.21"}], "lowest_complexes_found": [{"what": "the reactants' complex", "enthalpy_over_the_free_reactants_at_298_K_kJ_mol": {"ωB97M-V": -88.7, "PW6B95-D3(BJ)": -82.1, "PBE0-D3(BJ)": -85.5, "r²SCAN-D4": -89.2, "range": "7.1 kJ/mol, 8% of their mean size", "signs": "agree"}, "entropy_at_298_K_J_mol_K": -139.7, "parting": ["O–H 0.97 Å, order 0.96"], "forming": ["Ir–O 2.19 Å, order 0.31", "Ir–H 2.64 Å, order 0.00"], "charge_on_the_first_reactants_atoms_e": -0.23, "spin_on_them": 1.93}]}], "rates": {"whole_spin": "singlet", "°C": [100, 200, 300, 400], "log10_rate_constant_cm3_per_molecule_and_s": {"ωB97M-V": [-9.3, -9.4, -9.9, -10.5], "PW6B95-D3(BJ)": [-9.3, -9.3, -9.5, -10.0], "PBE0-D3(BJ)": [-9.3, -9.2, -9.5, -9.9], "r²SCAN-D4": [-9.3, -9.2, -9.2, -9.3], "CCSD(T)": [-9.3, -9.2, -9.2, -9.3], "range": [0.0, 0.2, 0.7, 1.2]}, "ωB97M-V_log10_chance_per_collision": [0.0, -0.2, -0.8, -1.3], "ωB97M-V_limited_at_300_°C_by": "a saddle", "ωB97M-V_tunnelling_factor_at_the_highest_saddle": [1.0, 1.0, 1.0, 1.0]}, "doubts": ["A single product has to lose its energy in collisions, so at a reactor's low pressure the rate can be far lower, or the product may fall apart in another way.", "An open 5d shell has strong spin–orbit coupling, which is left out, and can move these energies by tens of kJ/mol.", "Some of these results are doubtful; see the notes after them."], "notes_on_the_results": {"doubts": ["The rate is the singlet path's, which the reactants in their lowest spins can reach only by a change of spin. That crossing wasn't calculated, and can make it far slower.", "The triplet path, which the reactants enter with no crossing, gives a log10 rate constant of -11.5 at 300 °C in ωB97M-V, which is what would remain if they never crossed on the way in.", "Its highest saddle lies below the free reactants in electronic energy, where transition-state theory overstates the rate. No barrier was sought on the way into the complex before it."]}, "run_times": ["search over shapes, conformers and spins, with the learned potential OrbMol-v2, 3 runs (3 to 20 atoms): 13 to 143 s each on 4 vCPUs (AMD EPYC, Intel Xeon).", "ωB97X-D3(BJ) relaxations and vibrations, and single points in four functionals, in PySCF (17 atoms): 2,548 s on 16 vCPUs (AMD EPYC).", "ωB97X-D3(BJ) relaxations and vibrations, and single points in four functionals, in PySCF (3 atoms): 18 s on 4 vCPUs (AMD EPYC).", "ωB97X-D3(BJ) relaxations and vibrations, and single points in four functionals, in PySCF (20 atoms): 1,526 s on 8 vCPUs (AMD EPYC).", "search for a reaction's path, with the learned potential OrbMol-v2, 3 runs (20 atoms): 246 to 601 s each on 16 vCPUs (AMD EPYC, Intel Xeon).", "ωB97X-D3(BJ) saddle search and vibrations, and single points in four functionals, in PySCF, 2 runs (20 atoms): 1,506 to 1,851 s each on 8 vCPUs (AMD EPYC).", "CCSD(T) in a triple-zeta basis, and MP2 in that and a quadruple-zeta one, in PySCF, 3 runs (17 to 20 atoms): 6,819 to 21,316 s each on 32 vCPUs (AMD EPYC, Intel Xeon).", "ωB97X-D3(BJ) relaxation of a complex, its vibrations, and single points in four functionals, in PySCF (20 atoms): 2,197 s on 8 vCPUs (AMD EPYC).", "CCSD(T) in a triple-zeta basis, and MP2 in that and a quadruple-zeta one, in PySCF (3 atoms): 5 s on 4 vCPUs (AMD EPYC)."]}